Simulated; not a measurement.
{"formula": "CaY3Si8", "space_group": "P-4m2", "property": "orbital make-up of the electronic states", "method": {"name": "r²SCAN, with Löwdin's projections of the states", "program": "our DFT code", "known_error": "In our tests on 61 crystals, our DFT code and VASP agreed within 0.05 eV on a centre and 1 point on a share nine times in ten, but another choice of orbitals often changes a share by 10 to 60% of itself, and typically moves a centre by 0.1 eV, or by 0.3 for an early metal's d and 0.7 for a metal's p."}, "notes": ["Our DFT code projects the states on free atoms' orbitals, made orthogonal by Löwdin's method, and our own script averages over energy, so counts and shares are approximate.", "A shell's centre is the mean energy of the middle 80% of its filled states, over all its element's atoms, and its marks are the means around their 10% and 90% points. Its count includes its share of the bonds, so a formally empty shell has one too.", "Energies are from the Fermi level, and states are counted down to −17 eV. A shell may have gaps between its marks, so its centre is a mean and needn't be a level. Weight in a distant band can pull a mark far out, and the centre too.", "Densities of states are of both spins, and are converged to about 5%, except beside narrow peaks and in dips. Those at the Fermi level are averaged over about 0.1 eV, so beside a steep edge they take in its tail.", "The rest of the states lies in shells that aren't named, such as most elements' outer s, or in no orbital, as between the atoms. Most metals' empty p shells aren't projected on, so their neighbours' counts and shares take in part of that weight.", "The empty d shell of Ca is projected on for the shares, and not for the counts.", "The d shells of Ca and Y are wide enough to take in part of the neighbours' states, so their weight in the filled states and at the Fermi level can be too high."], "values": {"filled_shells": {"Y 4d": {"electrons_per_atom": 2.2, "centre_eV": -3.02, "lower_mark_eV": -8.7, "upper_mark_eV": -0.5}, "Si 3p": {"electrons_per_atom": 3.0, "centre_eV": -4.46, "lower_mark_eV": -8.9, "upper_mark_eV": -1.5}}, "states_at_the_fermi_level_per_eV_per_atom": 0.35, "mean_states_per_eV_per_atom_in_ranges_from_the_fermi_level": {"−1.5 to 0 eV": 0.28, "−0.3 to 0 eV": 0.33, "0 to 0.3 eV": 0.37, "0 to 1.5 eV": 0.53}, "shares_at_the_fermi_level_percent": {"Si 3p": 36, "Y 4d": 34, "Ca 3d": 6, "the rest": 24}, "states_at_the_fermi_level_per_eV_per_atom_of_its_element": {"Ca 3d": 0.26, "Y 4d": 0.46, "Si 3p": 0.19}}, "structure": {"cell": {"a": 4.217, "c": 13.266}, "sites": [["Ca", "1a", 0, 0, 0], ["Y", "1c", 0.5, 0.5, 0.5], ["Y", "2g", 0, 0.5, 0.2504], ["Si", "2e", 0, 0, 0.4139], ["Si", "2f", 0.5, 0.5, 0.0874], ["Si", "2g", 0, 0.5, 0.6631], ["Si", "2g", 0, 0.5, 0.8347]], "relaxed_in": "r²SCAN", "starting_structure": "a guess, made by putting other elements into another crystal's structure, and relaxing or resizing it with learned potentials"}, "ground_state": {"method": "r²SCAN", "program": "our DFT code", "energy_above_hull_meV_per_atom": 66, "magnetic_order": "none"}, "notes_on_the_results": {"notes": ["Within 1.5 eV of the Fermi level the density of states, per eV and atom and averaged over about 0.1 eV, is highest (0.69) at +1.05 eV. Within 1.5 eV of the Fermi level it is lowest (0.22) at −0.70 eV."]}, "run_times": {"this_property": ["Our DFT code, r²SCAN single point with density of states, 2 runs (12 atoms, 243 k-points, 1,280-point k-mesh for the density of states): 13 to 24 s each on 16 vCPUs.", "Of these, the runs added for the analysis of the shells (methods run: r²SCAN) used 3.5 vCPU-minutes.", "Of these, the runs added for the analysis of the Fermi level (methods run: r²SCAN) used 6.4 vCPU-minutes.", "A calculation may also rest on runs that weren't added for it."]}}